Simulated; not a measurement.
{"subject": "a clean grain boundary", "material": "WC (WC type)", "boundary": "(30-31) twin boundary", "method": "Plane-wave PAW DFT in our DFT code, at 0 K, without vibrations or spin–orbit coupling. The cell is a periodic bicrystal of 60 atoms, with two equivalent boundaries about 12 Å apart. r²SCAN relaxed its atoms (to 0.01 eV/Å, from a shaken start in place of the program's test for saddles) and its third vector, with the other two held at r²SCAN's bulk lattice. The boundary's energy is the bicrystal's excess over the perfect crystal, on the same k-points in the plane. The work of separation is the energy to part one boundary into two faces in the same repeat, so it has no plastic work and no larger reconstruction. The faces are as the cut leaves them, and may keep part of the boundary. r²SCAN relaxed the faces on a coarser mesh, and their energy is on the bicrystal's. The values in PBEsol and RPBE are single points on r²SCAN's structures, scaled evenly to each method's own bulk volume. The bicrystal's mesh has 128 k-points, a Gaussian smearing of 0.15 eV is extrapolated to none, and the smooth cutoff's middle is 450 eV in r²SCAN, 450 eV in PBEsol and 450 eV in RPBE. The search for lower electronic states was on for these energies.", "search": "Potentials only proposed the structures. 2,430 trials, many with annealing, varied the grains' slide and the boundary's number of atoms, in repeats of up to 2 coincidence cells, at the crystal's own composition. Most ran on the learned potential NEP89, and the learned potential PET-MAD ranked the best. The first two searches, which were independent, ended on the same energy. r²SCAN relaxed 4 candidates, and this is the lowest that ended soundly, or the simplest within 0.003 J/m² plus 0.7% of it. The cut is the weakest that the potential found among 44 flat and wavy ones.", "lab_check": "Our energies of conducting compounds' boundaries have no lab check, as we found no usable measurement.", "our_tests": "These are of samples from all our crystals. Of 62 boundaries searched again, about three times as long and from other seeds, 4 fell by 3 to 5% in energy and no other by over 1%. In 30, grains 1.7 times as thick changed the energy by 1.3% on average (at most 6.5%), and the excess volume by 0.03 Å (10% of its mean). Relaxing 13 again, with no symmetry and the program's own tolerances and test for saddles, left 12 within 0.5%, while one grain of the other transformed. On six, VASP's r²SCAN was within 3% of our DFT code's in the work of separation, and in the energy within 4%, or 0.003 J/m² for a twin of 0.02.", "doubts": ["Its work of separation is an upper bound, as a larger repeat or a further search may find a weaker cut."], "geometry": {"relation": "The upper grain is the lower one turned by 180° about the boundary's normal.", "disorientation_deg": 33, "lower_grain's_directions": {"x": "[1-210]", "y": "[10-1-6]"}, "r²SCAN_lattice_constants_A": [2.913, 2.913, 2.836], "in_series": ["twins by 180° on planes through [1-210], at 147° (twice the plane's angle to (0001))", "twins by 180° about the boundary's normal"]}, "boundary_energy_J_m2": {"r²SCAN": 3.394, "PBEsol": 3.314, "RPBE": 3.078}, "work_of_separation_J_m2": {"r²SCAN": 4.58, "PBEsol": 4.92, "RPBE": 3.86}, "agreement": "The methods agree on the sign of the boundary's energy, and span 9% of r²SCAN's value. The methods agree on the sign of the work of separation, and span 23% of r²SCAN's value.", "r²SCAN_plain_faces": {"about": "r²SCAN relaxed the perfect crystal's slab, 14 Å thick or more and in its smallest repeat, at the flat cut on this plane that the potential found weakest. Where the grains' planes differ, it's the mean of their two slabs. The work to those faces is the work of that cleaving less the boundary's energy.", "work_of_cleaving_the_perfect_crystal_J_m2": 7.97, "work_of_separation_to_those_faces_J_m2": 4.58}, "r²SCAN_form": {"about": "A bond joins unlike atoms within 2.75 Å, so any between like atoms go uncounted. An atom is disturbed if its nearest shells, of twelve or more atoms, lie, as a root mean square, over a tenth of the shortest bond from their places in either grain. A hole's radius is the distance from its middle to the nearest nucleus. Counts are for one boundary.", "excess_volume_A3_per_A2": 0.23, "repeat_in_coincidence_cells": 1, "repeat's_area_A2": 25.8, "the_boundary's_plane_is": "no mirror or glide plane", "disturbed_atoms_per_nm2": 46.4, "net_bonds_missing_per_nm2": 15.5, "bonds_cut_in_separation_per_nm2": 11.6, "shortest_distances_A": {"bicrystal": {"C–C": 1.49, "C–W": 2.11, "W–W": 2.67}, "bulk": {"C–C": 2.84, "C–W": 2.2, "W–W": 2.84}}, "roomiest_hole's_radius_A": {"bicrystal": 2.01, "bulk": 1.82}}, "r²SCAN_sites": {"about": "The 12 most disturbed of the boundary's unlike sites, and then the bulk's.", "columns": ["element", "height_over_the_boundary_A", "in_each_repeat", "bonds", "shortest_bond_A", "mean_bond_A", "voronoi_volume_A3", "bader_charge_e"], "rows": [["W", 0.38, 1, 6, 2.15, 2.18, 10.4, 1.36], ["C", 0.68, 1, 4, 2.19, 2.21, 9.5, -0.96], ["C", -1.25, 1, 6, 2.18, 2.2, 10.3, -1.48], ["W", 1.09, 1, 4, 2.17, 2.17, 13.3, 1.0], ["W", -0.67, 1, 4, 2.2, 2.22, 13.0, 1.06], ["C", -0.31, 1, 5, 2.2, 2.24, 9.4, -1.08], ["C", -1.99, 1, 5, 2.14, 2.18, 12.3, -1.41], ["W", 1.88, 1, 6, 2.2, 2.22, 11.2, 1.33], ["W", -1.66, 1, 6, 2.11, 2.2, 10.1, 1.53], ["W", -2.33, 1, 6, 2.18, 2.2, 10.8, 1.59], ["C", 1.52, 1, 6, 2.15, 2.18, 10.4, -1.52], ["C", 2.28, 1, 6, 2.18, 2.2, 10.4, -1.47], ["W", "bulk", null, 6, 2.2, 2.2, 10.4, 1.49], ["C", "bulk", null, 6, 2.2, 2.2, 10.4, -1.49]]}, "r²SCAN_other_forms": [{"repeat_in_coincidence_cells": 1, "boundary_energy_J_m2": 3.508, "excess_volume_A3_per_A2": 0.12}, {"repeat_in_coincidence_cells": 2, "boundary_energy_J_m2": 3.828, "excess_volume_A3_per_A2": 0.34}], "r²SCAN_structure": {"about": "The relaxed bicrystal, in Cartesian Å. One boundary lies at z = 12.33, and the other at about 0.", "cell": [[2.913, 0.0, 0.0], [-1.456, 8.873, 0.0], [0.0, 0.0, 24.651]], "atoms": ["W 1.46 7.94 0.38", "C 1.46 0.69 0.68", "W 1.46 5.28 1.09", "C 0.00 6.83 1.52", "W 1.46 2.58 1.88", "C 0.00 4.18 2.28", "W 0.00 8.75 2.71", "C 0.00 1.47 3.10", "W 0.00 6.01 3.52", "C 1.46 7.62 3.92", "W 0.00 3.30 4.31", "C 1.46 4.89 4.72", "W 0.00 0.58 5.13", "C 1.46 2.17 5.52", "W 1.46 6.73 5.93", "C 0.00 8.34 6.33", "W 1.46 4.01 6.72", "C 0.00 5.61 7.13", "W 1.46 1.30 7.55", "C 0.00 2.90 7.94", "W 0.00 7.44 8.33", "C 0.00 0.19 8.75", "W 0.00 4.71 9.16", "C 1.46 6.30 9.56", "W 0.00 2.07 9.99", "C 1.46 3.68 10.34", "W 1.46 8.09 10.67", "C 1.46 0.86 11.08", "W 1.46 5.44 11.65", "C 0.00 7.06 12.02", "W 0.00 0.94 12.71", "C 0.00 8.18 13.00", "W 0.00 3.59 13.42", "C 1.46 2.04 13.85", "W 0.00 6.30 14.20", "C 1.46 4.69 14.61", "W 1.46 0.12 15.04", "C 1.46 7.40 15.43", "W 1.46 2.87 15.84", "C 0.00 1.26 16.24", "W 1.46 5.58 16.63", "C 0.00 3.98 17.04", "W 1.46 8.29 17.45", "C 0.00 6.70 17.85", "W 0.00 2.14 18.25", "C 1.46 0.54 18.66", "W 0.00 4.86 19.05", "C 1.46 3.27 19.46", "W 0.00 7.57 19.88", "C 1.46 5.97 20.27", "W 1.46 1.43 20.66", "C 1.46 8.69 21.08", "W 1.46 4.16 21.48", "C 0.00 2.58 21.89", "W 1.46 6.81 22.32", "C 0.00 5.20 22.66", "W 0.00 0.78 22.99", "C 0.00 8.01 23.40", "W 0.00 3.43 23.98", "C 1.46 1.82 24.35"]}, "notes_on_the_results": {"doubts": ["In r²SCAN the cleaved cell is spin-polarised."]}, "run_times": ["search for the boundary's low forms, on the learned potential NEP89 (in LAMMPS) and the learned potential PET-MAD, 2 runs: 748 to 791 s each on 16 vCPUs (Intel Xeon).", "r²SCAN relaxation of the bulk, in our DFT code (2 atoms): 23 s on 16 vCPUs (AMD EPYC).", "r²SCAN relaxation of one form of the boundary, with single points of it and of the perfect crystal, in our DFT code, 4 runs (60 to 120 atoms): 166 to 376 s each on 16 vCPUs (AMD EPYC, AMD EPYC 9755, Intel Xeon).", "r²SCAN single points of the bicrystal and the perfect crystal, in our DFT code, 2 runs (60 atoms): 1,260 to 1,332 s each on 16 vCPUs (AMD EPYC 9755, Intel Xeon).", "search for the weakest cut, on the learned potential PET-MAD (60 atoms): 72 s on 16 vCPUs (AMD EPYC).", "r²SCAN relaxation and single point of the cleaved cell, in our DFT code, 2 runs (36 to 60 atoms): 1,053 to 2,799 s each on 16 vCPUs (AMD EPYC 9755, Intel Xeon).", "PBEsol relaxation of the bulk, in our DFT code (2 atoms): 26 s on 16 vCPUs (AMD EPYC).", "PBEsol single points of the bicrystal and the perfect crystal, in our DFT code (30 atoms): 459 s on 16 vCPUs (AMD EPYC).", "PBEsol single point of the cleaved cell, in our DFT code (60 atoms): 299 s on 16 vCPUs (Intel Xeon).", "RPBE relaxation of the bulk, in our DFT code (2 atoms): 22 s on 16 vCPUs (AMD EPYC).", "RPBE single points of the bicrystal and the perfect crystal, in our DFT code (30 atoms): 530 s on 16 vCPUs (Intel Xeon).", "RPBE single point of the cleaved cell, in our DFT code (60 atoms): 794 s on 16 vCPUs (Intel Xeon).", "r²SCAN single points of the bicrystal and the perfect crystal, in our DFT code (120 atoms): 1,065 s on 32 vCPUs (AMD EPYC 9755).", "search for the perfect crystal's weakest flat cut, on the learned potential PET-MAD (36 atoms): 23 s on 8 vCPUs (AMD EPYC)."]}